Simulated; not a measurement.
{"formula": "ZrNi5Sb", "space_group": "P4/mmm", "property": "orbital make-up of the electronic states", "method": {"name": "r²SCAN, with Löwdin's projections of the states", "program": "our DFT code", "known_error": "In our tests on 61 crystals, our DFT code and VASP agreed within 0.05 eV on a centre and 1 point on a share nine times in ten, but another choice of orbitals often changes a share by 10 to 60% of itself, and typically moves a centre by 0.1 eV, or by 0.3 for an early metal's d and 0.7 for a metal's p."}, "notes": ["Our DFT code projects the states on free atoms' orbitals, made orthogonal by Löwdin's method, and our own script averages over energy, so counts and shares are approximate.", "A shell's centre is the mean energy of the middle 80% of its filled states, over all its element's atoms, and its marks are the means around their 10% and 90% points. Its count includes its share of the bonds, so a formally empty shell has one too.", "Energies are from the Fermi level, and states are counted down to −12 eV, or −17 for Zr 4d, Sb 5s and Sb 5p. A shell may have gaps between its marks, so its centre is a mean and needn't be a level. Weight in a distant band can pull a mark far out, and the centre too.", "Densities of states are of both spins, and are converged to about 5%, except beside narrow peaks and in dips. Those at the Fermi level are averaged over about 0.1 eV, so beside a steep edge they take in its tail.", "The rest of the states lies in shells that aren't named, such as most elements' outer s, or in no orbital, as between the atoms. Most metals' empty p shells aren't projected on, so their neighbours' counts and shares take in part of that weight.", "These states are calculated without spin–orbit coupling, which would split Sb 5p."], "values": {"filled_shells": {"Zr 4d": {"electrons_per_atom": 3.2, "centre_eV": -3.3, "lower_mark_eV": -4.9, "upper_mark_eV": -1.4}, "Ni 3d": {"electrons_per_atom": 8.9, "centre_eV": -2.2, "lower_mark_eV": -3.7, "upper_mark_eV": -1.1}, "Sb 5s": {"electrons_per_atom": 1.7, "centre_eV": -10.48, "lower_mark_eV": -11.8, "upper_mark_eV": -4.5}, "Sb 5p": {"electrons_per_atom": 3.7, "centre_eV": -4.41, "lower_mark_eV": -6.5, "upper_mark_eV": -1.5}}, "states_at_the_fermi_level_per_eV_per_atom": 0.48, "mean_states_per_eV_per_atom_in_ranges_from_the_fermi_level": {"−1.5 to 0 eV": 1.1, "−0.3 to 0 eV": 0.46, "0 to 0.3 eV": 0.43, "0 to 1.5 eV": 0.61}, "shares_at_the_fermi_level_percent": {"Ni 3d": 63, "Sb 5p": 10, "Zr 4d": 7, "Sb 5s": 3, "the rest": 18}, "states_at_the_fermi_level_per_eV_per_atom_of_its_element": {"Zr 4d": 0.24, "Ni 3d": 0.43, "Sb 5s": 0.09, "Sb 5p": 0.33}}, "structure": {"cell": {"a": 3.71, "c": 7.204}, "sites": [["Zr", "1a", 0, 0, 0], ["Ni", "1c", 0.5, 0.5, 0], ["Ni", "4i", 0, 0.5, 0.2572], ["Sb", "1d", 0.5, 0.5, 0.5]], "relaxed_in": "r²SCAN", "starting_structure": "a guess, made by putting other elements into a known structure and scaling its cell"}, "ground_state": {"method": "r²SCAN", "program": "our DFT code", "energy_above_hull_meV_per_atom": 145, "magnetic_order": "none"}, "notes_on_the_results": {"notes": ["Within 1.5 eV of the Fermi level the density of states, per eV and atom and averaged over about 0.1 eV, is highest (3.14) at −1.45 eV. It stays above half of that from −2.53 to −1.18 eV, which reaches beyond those 1.5 eV. Within 1.5 eV of the Fermi level it is lowest (0.20) at −0.35 eV."]}, "run_times": {"this_property": ["Our DFT code, r²SCAN single point with density of states (7 atoms, 500 k-points, 2,916-point k-mesh for the density of states): 41 s on 4 vCPUs (AMD EPYC)."]}}